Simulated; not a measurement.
{"film": "amorphous In–Ga oxide (In:Ga = 2:1)", "defect": "one added O", "method": "Plane-wave PAW DFT in our DFT code, at the one k-point (¼, ¼, ¼) and at the film's own fixed lattice. r²SCAN found the structures, with the middle of a smooth cutoff at 330 eV in the searches and then at 540 eV. HSE06, DD-PBE0 and HISS are single points at those structures, at 510 eV. DD-PBE0 has 1/ε∞ = 0.259 of exact exchange, by the film's calculated ε∞, and HISS is a double range-separated hybrid. An even number of electrons was relaxed without spin, and then tested for a lower magnetic state in r²SCAN, but in the hybrids only at a peroxide's saddles with a narrow gap. \"HSE06, relaxed\" is no single point, but has each structure converged again in HSE06. At each charge DFT relaxed starting structures about the site. Where a first round of those gave a form of the wanted sort, with an even number of electrons, a learned potential proposed more. The lowest form of that sort was taken, which needn't be the lowest in the cell. Where hops were searched, it then settled, step by step, into any lower minimum that it reaches with its charge kept, either over less than 0.2 eV or, if that minimum is no hop away, by a way no higher than its lowest hop. The film wasn't annealed about it. At −2 the added O is an oxide ion like the rest, and is taken to be the one that is left over when all O are matched to the perfect film's sites by the least movement. At 0 two O are bonded, as a peroxide. The first starts lay within about 3.5 Å of the chosen O, and were followed wherever they relaxed to. The charge −1, which has one hole within 4.2 Å of the added O, was searched from their forms. A single hole counts as trapped if two atoms have at least 0.45 of its spin in r²SCAN, by Hirshfeld's moments. r²SCAN tends to spread a hole, and to distort the film too little about it. It may find none where a hybrid would, and the hybrids' single points may bind one too weakly. That, or a missed form, would make the correlation energy U too low. So a hole was also relaxed in HSE06 directly, with the metals pushed back from one O near the defect, and the spin set there. It began from r²SCAN's lowest minimum, or from the form with no hole, and r²SCAN's starts may include its result. In \"HSE06, relaxed\", levels and comparisons between sites take the lower of the two forms, unless that hole went over 4.2 Å away. Where it's over 0.1 eV the lower, those comparisons leave out the other methods' values that involve this charge, as a film's means always do. They leave out those values in every method where HSE06's hole didn't stay at the defect, and r²SCAN's lies over 0.2 eV above one that spread or went elsewhere. A hop moves the defect by over 1.5 Å, or changes which anions are bonded to each other. It keeps its charge all the way, and in r²SCAN has a barrier back of at least 0.15 eV. Ways on which the charge leaves for a band weren't aimed at, and don't count. An oxide ion often moves by pushing on the next, so any O within 3 Å of it may make that move. But where the spare's own place moves no more than 1.5 Å, it's called a rearrangement, and isn't ranked among the ion's hops. A peroxide's paths were searched without spin, so a lower one on which its two holes part would be missed. A hop's barrier is r²SCAN's highest saddle over the start, with no zero-point energy or correction for images. Where it has several, those within 0.1 eV of that one were tested too, and some lower ones, as where its prefactor is large. So was every saddle at which a peroxide's bond is over 1.6 Å long, or shared with a third O, as the hybrids raise those. Its rate adds the waiting time over any of them that lengthens the wait by a quarter or more in some method. An untested one may still be the slowest. A rate is along that one way, and counts no time in any minimum but the start. A hop's end may fall further. A single hop may be undone, so these aren't the activation energies of diffusion. Rates are from harmonic transition-state theory with quantum modes and no thermal expansion, times Skodje and Truhlar's tunnelling factor for a parabolic barrier. A prefactor is one saddle's rate divided by exp(−barrier/kT), so it includes the zero-point energy, which the barrier leaves out. Every method's rate has r²SCAN's prefactor, in which any other mode within 15 cm⁻¹ of zero counts as 15. A hop is a site's lowest of its sort in r²SCAN, even where the defect would sooner ionise. A site has no value where none of that sort was converged, and may have none where its search suggests a lower one, so those that have one needn't be typical. Nor has it one in a method in which the hop is shallow, with a filled level at its start or a counted saddle over the conduction edge or within 0.3 eV of it. Of a site's hops that end with the same sort of bonds among anions, only the lowest counts, and none does where a lower way was left unjoined. Two sites that lead to one form and hop count once. Each quantity is over the sites that have it in all the methods shown, if there are at least four, and a method that lacks over a fifth of its sites isn't shown. Any groups are by the metals about the defect's anion at the start.", "film's_making": "The film is modelled by 8 cubic, periodic and stoichiometric cells of 180 atoms, with no surface and no hydrogen of their own. A learned potential cooled each from a melt, at 10 K/ps from 1,900 to 700 K, at no pressure. r²SCAN relaxed the cells to zero pressure, though a cube keeps a shear stress of about 1 GPa, and aged them: it put a vacancy (neutral, and +2) or a proton at each O, or a hydride beside each metal atom, relaxed, undid that and relaxed again, and kept any form that was over 0.04 eV lower with no O–O or metal–metal bond. A wider search can still find lower ones. A sputtered or ALD film isn't made so, and its structure may differ.", "known_errors": {"hops": "At 14 sites of seven such defects in two compositions, r²SCAN's search was repeated with about twice the starts and paths. Two, of F and Cl in an O's place, found lower starts and hadn't ended. Of the others' 14 lowest barriers, eight stayed within 0.05 eV, and six fell, by 3 to 23%, so a lower hop is often missed. Converged again in cells four times as large, in r²SCAN at the lower cutoff, 13 barriers moved by 0.06 eV (root mean square; 4% of their mean), and one of them by about 20%. Another, which moves 26 atoms, didn't converge there. At the same structures, 94 r²SCAN barriers, none of them O₂'s, differed in VASP by 0.05 eV (root mean square; 4% of their mean), and the oxide ion's by 9%. Against the RPA at the same structures, 131 barriers of F, Cl, N₂ and the oxide ion differed by 8% in r²SCAN, 4% in HSE06, 5% in DD-PBE0 and 14% in HISS (root mean squares, over their mean of 1.3 eV). But 31 of a peroxide were on average 5% under the RPA's in r²SCAN, and 28% over it in HSE06, 33% in DD-PBE0 and 55% in HISS. These defects' prefactors weren't tested, and nor was the harmonic approximation."}, "lab_check": {"hops": "We know of no measured barrier or rate that is surely this defect's, so these values are unchecked."}, "density_g/cm³": 6.44, "sites": "16 in 8 cells, each an O that was chosen at random, apart from its cell's others", "of_which_are_in_a_lower_form_of_their_cell,_to_which_the_defect_led,_and_needn't_be_typical": 4, "sites_at_which_a_hop_was_found,_by_charge": {"−2": 16, "0": 16}, "the barrier of the lowest hop found at charge −2 (the spare oxide ion moves on), in eV": {"sites": 13, "mean": {"r²SCAN": 0.74, "HSE06": 0.82, "DD-PBE0": 0.82, "HISS": 0.94, "HSE06, relaxed": 0.81}, "standard_deviation": {"r²SCAN": 0.24, "HSE06": 0.3, "DD-PBE0": 0.3, "HISS": 0.4, "HSE06, relaxed": 0.29}, "least": {"r²SCAN": 0.52, "HSE06": 0.47, "DD-PBE0": 0.46, "HISS": 0.39, "HSE06, relaxed": 0.48}, "most": {"r²SCAN": 1.25, "HSE06": 1.55, "DD-PBE0": 1.57, "HISS": 1.89, "HSE06, relaxed": 1.51}, "HSE06's_mean_by_the_metals": {"In2Ga": "1.00 at 3 sites", "In3Ga": "0.78 at 7 sites"}, "note": "At 3 of them, in some method and with electrons at the conduction edge, the defect may sooner change its charge."}, "log10 of the rate per second of the lowest hop found at charge −2 (the spare oxide ion moves on), at 100 °C": {"sites": 13, "mean": {"r²SCAN": 3.2, "HSE06": 2.2, "DD-PBE0": 2.1, "HISS": 0.4, "HSE06, relaxed": 2.3}, "standard_deviation": {"r²SCAN": 3.1, "HSE06": 3.6, "DD-PBE0": 3.7, "HISS": 5.0, "HSE06, relaxed": 3.5}}, "log10 of the rate per second of the lowest hop found at charge −2 (the spare oxide ion moves on), at 250 °C": {"sites": 13, "mean": {"r²SCAN": 6.0, "HSE06": 5.4, "DD-PBE0": 5.3, "HISS": 4.1, "HSE06, relaxed": 5.4}, "standard_deviation": {"r²SCAN": 2.3, "HSE06": 2.6, "DD-PBE0": 2.6, "HISS": 3.5, "HSE06, relaxed": 2.5}}, "log10 of the rate per second of the lowest hop found at charge −2 (the spare oxide ion moves on), at 400 °C": {"sites": 13, "mean": {"r²SCAN": 7.6, "HSE06": 7.1, "DD-PBE0": 7.0, "HISS": 6.1, "HSE06, relaxed": 7.1}, "standard_deviation": {"r²SCAN": 1.8, "HSE06": 2.0, "DD-PBE0": 2.0, "HISS": 2.6, "HSE06, relaxed": 1.9}}, "the barrier of the lowest hop found at charge 0 (the O–O bond passes to another pair of O), in eV": {"sites": 16, "mean": {"r²SCAN": 0.97, "HSE06": 1.36, "DD-PBE0": 1.39, "HISS": 1.71, "HSE06, relaxed": 1.37}, "standard_deviation": {"r²SCAN": 0.28, "HSE06": 0.31, "DD-PBE0": 0.31, "HISS": 0.38, "HSE06, relaxed": 0.31}, "least": {"r²SCAN": 0.59, "HSE06": 0.91, "DD-PBE0": 0.93, "HISS": 1.18, "HSE06, relaxed": 0.92}, "most": {"r²SCAN": 1.44, "HSE06": 1.94, "DD-PBE0": 1.98, "HISS": 2.46, "HSE06, relaxed": 1.94}, "note": "At 16 of them, in some method and with electrons at the conduction edge, the defect may sooner change its charge."}, "log10 of the rate per second of the lowest hop found at charge 0 (the O–O bond passes to another pair of O), at 100 °C": {"sites": 16, "mean": {"r²SCAN": 0.4, "HSE06": -4.9, "DD-PBE0": -5.3, "HISS": -9.6, "HSE06, relaxed": -5.0}, "standard_deviation": {"r²SCAN": 3.8, "HSE06": 4.0, "DD-PBE0": 4.1, "HISS": 4.8, "HSE06, relaxed": 4.1}}, "log10 of the rate per second of the lowest hop found at charge 0 (the O–O bond passes to another pair of O), at 250 °C": {"sites": 16, "mean": {"r²SCAN": 4.0, "HSE06": 0.3, "DD-PBE0": 0.0, "HISS": -3.1, "HSE06, relaxed": 0.2}, "standard_deviation": {"r²SCAN": 2.7, "HSE06": 2.9, "DD-PBE0": 2.9, "HISS": 3.4, "HSE06, relaxed": 3.0}}, "log10 of the rate per second of the lowest hop found at charge 0 (the O–O bond passes to another pair of O), at 400 °C": {"sites": 16, "mean": {"r²SCAN": 6.1, "HSE06": 3.2, "DD-PBE0": 2.9, "HISS": 0.6, "HSE06, relaxed": 3.1}, "standard_deviation": {"r²SCAN": 2.2, "HSE06": 2.3, "DD-PBE0": 2.3, "HISS": 2.7, "HSE06, relaxed": 2.3}}}